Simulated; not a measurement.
{"series": "Adsorption of Cl2 on the hydroxylated (100) faces of Si and Ge", "what_changes": "the share of Ge", "about": "These values are gathered from the members' own records, and the series may have further members that aren't given here. A pair of members is compared in the methods that have both. The methods disagree on it if two put it in opposite orders, each by more than any stated margin, and it's otherwise too close to tell if one is within that margin. Signs are counted likewise. A percentage is null where the mean size is within the margin. Agreement between methods doesn't show that they're right.", "quantities": [{"quantity": "adsorption energy, in eV", "methods_and_checks": ["Plane-wave PAW DFT, with one adsorbate in a periodic slab's cell. A learned potential proposed the poses, r²SCAN+rVV10 relaxed the best, and the other functionals took its lowest structure, which they relaxed again on metals and left as it was elsewhere, so another form may be lower in them. Each value is for the lowest structure found in which the adsorbate stays whole, counted from the clean slab and the free adsorbate, and is negative for binding. A member that reacted in every start, or in effect in its lowest structure, is missing. Reactions weren't searched for and no barrier was calculated, so a member with no remark on a lower product may be only metastable too. Members can also differ in their cell, as each one's coverage shows, and unlike surfaces in their slab's thickness and in how fully they're ended."], "members": [{"member": "Si(100)-(2×1), with one OH and one H on each dimer, and every OH on the same side of the row", "note": "0.8 per nm²; hydrogen-bonded; counted from a metastable form of the clean slab; the search also met a lower product of a reaction, at -3.82 eV in r²SCAN+rVV10; its class is unchecked against measurements", "r²SCAN+rVV10": -0.39, "rev-vdW-DF2": -0.39, "RPBE-D3": -0.33, "HSE06-D3": -0.35, "ωB97M-V": -0.3}, {"member": "Si₀.₅Ge₀.₅(100), with OH on each dimer's Si and H on its Ge, on alternate sides of the row", "note": "0.8 per nm²; hydrogen-bonded; the search also met a lower product of a reaction, at -3.79 eV in r²SCAN+rVV10; its class is unchecked against measurements", "r²SCAN+rVV10": -0.41, "rev-vdW-DF2": -0.41, "RPBE-D3": -0.35, "HSE06-D3": -0.37, "ωB97M-V": -0.31}, {"member": "Ge(100)-(2×1), with one OH and one H on each dimer, and every OH on the same side of the row", "note": "0.8 per nm²; Cl partly bonded to the surface's O at 2.37 Å, hydrogen-bonded; the search also met a lower product of a reaction, at -3.22 eV in r²SCAN+rVV10; its class is unchecked against measurements", "r²SCAN+rVV10": -0.48, "rev-vdW-DF2": -0.47, "RPBE-D3": -0.4, "HSE06-D3": -0.37, "ωB97M-V": -0.29}], "agreement": {"margin": 0.05, "all methods": {"on_each_member's_sign": {"agree": 3, "disagree": 0}, "on_each_pair's_order": {"agree": 0, "disagree": 0, "too_close_to_tell": 3}}, "rev-vdW-DF2 against r²SCAN+rVV10": {"on_each_member's_sign": {"agree": 3, "disagree": 0}, "on_each_pair's_order": {"agree": 2, "disagree": 0, "too_close_to_tell": 1}, "mean_difference": 0.00333, "mean_absolute_difference_as_percent_of_the_mean_size": 0.8, "mean_absolute_difference_in_changes_between_members_as_percent_of_their_mean_size": 11.1}, "RPBE-D3 against r²SCAN+rVV10": {"on_each_member's_sign": {"agree": 3, "disagree": 0}, "on_each_pair's_order": {"agree": 1, "disagree": 0, "too_close_to_tell": 2}, "mean_difference": 0.0667, "mean_absolute_difference_as_percent_of_the_mean_size": 15.6, "mean_absolute_difference_in_changes_between_members_as_percent_of_their_mean_size": 22.2}, "HSE06-D3 against r²SCAN+rVV10": {"on_each_member's_sign": {"agree": 3, "disagree": 0}, "on_each_pair's_order": {"agree": 0, "disagree": 0, "too_close_to_tell": 3}, "mean_difference": 0.0633, "mean_absolute_difference_as_percent_of_the_mean_size": 14.8, "mean_absolute_difference_in_changes_between_members_as_percent_of_their_mean_size": 77.8}, "ωB97M-V against r²SCAN+rVV10": {"on_each_member's_sign": {"agree": 3, "disagree": 0}, "on_each_pair's_order": {"agree": 0, "disagree": 0, "too_close_to_tell": 3}, "mean_difference": 0.127, "mean_absolute_difference_as_percent_of_the_mean_size": 29.7, "mean_absolute_difference_in_changes_between_members_as_percent_of_their_mean_size": 111.1}}}]}